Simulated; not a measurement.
{"title": "F dissolved in NbB₂, between its sites and at its vacancies", "series": ["F in conducting borides, oxides and phosphides, at vacancies", "F in conducting borides, oxides and phosphides, between the sites", "Light impurities in NbB₂, at B vacancies", "Light impurities in NbB₂, at Nb vacancies", "Light impurities in NbB₂, between the sites"], "method": "Plane-wave PAW DFT in VASP 6.6.1, in a neutral periodic cell of the ideal crystal, of fixed size, with no spin–orbit coupling. The supercells have no spin, though PBEsol tested the guest's main structures for a moment. The learned potentials PET-OMat-S 1.0 and PET-MAD-S 1.6 proposed structures and shaped the optimiser's steps, and give none of the values. r²SCAN relaxed them with quicker settings: a coarse 2×2×2 k-mesh, a smearing of 0.2 eV, a cutoff of 400 eV, and softer PAW datasets, some with fewer semicore shells. Those also gave the guest's force constants, by central differences with the host held still. Its final energies are single points at 500 eV, with the recommended or harder datasets, on a 5×5×5 mesh in the coarse mesh's density (Harris's energy), extrapolated from a smearing of 0.1 eV to none. For those each structure was given any symmetry that it had within 0.1 Å, and stretched to those datasets' lattice, which was relaxed at 800 eV. r²SCAN+rVV10, PBEsol and RPBE gave single points at those structures on the coarse mesh, stretched to each one's own lattice (for r²SCAN+rVV10 only to first order, by the pressure), and take r²SCAN's correction for the mesh and its force constants. Each relaxed its own gases and elements.", "search": "Each potential relaxed the guest from starts all over the crystal and within 2.8 Å of each vacancy, and shook the lowest forms. Forms with a neighbour of another element in the vacancy, and the guest at that neighbour's site, were also sought. r²SCAN screened the unlike low ones by single points, and relaxed the likeliest. A lower form can be missed, and the guest meets no other defect or guest. Twenty random cases were searched again, harder and from another seed but with the same potentials. They gave no lower interstitial, and one trap that was 0.04 eV lower. ", "definitions": "A solution energy is that of putting one guest atom in the crystal, in the lowest form found, and is positive where that costs energy. It's static unless it has the zero-point energies, of the guest and the gas alone. At a vacancy the guest may take the empty site or lie beside it, and the removed atom joins its own pure element (α-rhombohedral B; body-centred cubic Nb), so those energies are lower in a crystal that is poor in that element, and the sites are not for one equilibrium. A binding energy is that gained when an interstitial guest meets a vacancy that is already there. A solubility is the guests per host atom in equilibrium with 1 bar of each named gas, for an ideal gas and guests that don't meet. Above about −2 it only says how far the guest's activity must fall for the solution to be dilute, and any compound that the guest forms with the host would cap it. Values at a temperature count the guest's own harmonic vibrations and its equivalent places, but not the host's vibrations, expansion, melting or changes of phase, which can be worth a decade or two. A relaxation volume is the defect's swelling of the crystal at a fixed shape: the rise in the cell's pressure times its volume, over the bulk modulus for an even scaling of the perfect crystal. A free crystal's can differ much where the crystal is anisotropic or its atoms shift under pressure, and a small one even in sign. The strain energy is roughly what the even swelling would release, and hasn't been taken off.", "known_errors": "We found no sound measurement for this sort of guest and host, so these values are unchecked. In tests, a still finer mesh moved solution and binding energies by up to 0.07 eV (6%) in eight cases, harder datasets at 600 eV by up to 0.04 eV (1%) in six, and a self-consistent density moved five solution energies by up to 0.03 eV (1%). Seventeen metals' vacancies were within 3% of a second program's. The fine mesh's own correction can be 0.6 eV (20 to 60%), so the other methods, which borrow it, aren't wholly independent. The cell's size wasn't tested. Relaxation volumes come from the coarse mesh, and were up to 12% off for five interstitials, and probably about 20% for copper's vacancy, though one doubtful test gave 50%.", "doubts": ["Some of these results are doubtful; see the notes after them."], "host": {"name": "NbB₂", "structure": "AlB₂ type", "space_group": "P6/mmm (191)", "r²SCAN lattice constants, Å": [3.101, 3.101, 3.322], "r²SCAN bulk modulus, under a uniform stretch with no relaxation, GPa": 297, "supercell": "192 sites, about 12 Å or more from their images", "formation energy, eV per atom": {"r²SCAN": -0.76, "r²SCAN+rVV10": -0.77, "PBEsol": -0.79, "RPBE": -0.72}, "r²SCAN mean Bader charges, e": {"Nb": 1.39, "B": -0.7}}, "forms": {"as an interstitial": {"solution energy, eV": {"from F₂ gas": {"static": {"r²SCAN": 3.29, "r²SCAN+rVV10": 3.22, "PBEsol": 3.55, "RPBE": 3.8}, "with zero-point energies": {"r²SCAN": 3.35, "r²SCAN+rVV10": 3.27, "PBEsol": 3.6, "RPBE": 3.86}}, "from HF, leaving H₂": {"static": {"r²SCAN": 6.12, "r²SCAN+rVV10": 6.04, "PBEsol": 6.35, "RPBE": 6.49}, "with zero-point energies": {"r²SCAN": 6.09, "r²SCAN+rVV10": 6.01, "PBEsol": 6.32, "RPBE": 6.47}}}, "agreement": "r²SCAN, r²SCAN+rVV10, PBEsol and RPBE put the static solution energy from F₂ gas from 3.22 to 3.80 eV, a spread of 18% of r²SCAN's value.", "log₁₀ of the solubility in this form": {"under F₂": {"100 °C": {"r²SCAN": -49.5, "r²SCAN+rVV10": -48.5, "PBEsol": -53.0, "RPBE": -56.4}, "400 °C": {"r²SCAN": -29.5, "r²SCAN+rVV10": -28.9, "PBEsol": -31.4, "RPBE": -33.3}, "800 °C": {"r²SCAN": -20.1, "r²SCAN+rVV10": -19.8, "PBEsol": -21.3, "RPBE": -22.5}}, "under HF and H₂": {"100 °C": {"r²SCAN": -86.9, "r²SCAN+rVV10": -85.9, "PBEsol": -90.1, "RPBE": -92.1}, "400 °C": {"r²SCAN": -50.4, "r²SCAN+rVV10": -49.8, "PBEsol": -52.1, "RPBE": -53.3}, "800 °C": {"r²SCAN": -33.4, "r²SCAN+rVV10": -33.0, "PBEsol": -34.4, "RPBE": -35.2}}}, "r²SCAN's lowest form": {"form": "The guest lies 1.19 Å from the nearest site, which is one of B.", "guest's nearest atoms' distances, Å": {"B": [1.55]}, "guest's Bader charge, e": -0.92, "guest's Bader volume, Å³": 7.2, "quanta of the guest's vibrations, meV": [58, 58, 58], "relaxation volume, Å³": 12.8, "strain energy of the fixed cell, eV": 0.08, "atoms around the guest (x y z from it, Å)": "B 0.00 0.00 1.55; Nb -1.77 -1.02 -0.62; Nb 0.00 2.05 -0.62; Nb 1.77 -1.02 -0.62; B 0.00 0.00 -2.29; B 1.63 0.94 1.37; B 0.00 -1.88 1.37; B -1.63 0.94 1.37; B 1.55 0.89 -2.15; B 0.00 -1.79 -2.15; B -1.55 0.89 -2.15; B -1.56 -2.69 1.20; B -3.11 0.00 1.20; B 1.55 2.69 1.20; B 3.11 0.00 1.20; B 1.56 -2.69 1.20; B -1.55 2.69 1.20; Nb -1.58 -0.91 2.93; Nb 0.00 1.82 2.93; Nb 1.58 -0.91 2.93"}}, "at the B vacancy": {"lone vacancy's formation energy, eV": {"r²SCAN": 0.18, "r²SCAN+rVV10": 0.22, "PBEsol": 0.37, "RPBE": 0.21}, "solution energy, with the making of the vacancy, eV": {"from F₂ gas": {"static": {"r²SCAN": 1.24, "r²SCAN+rVV10": 1.21, "PBEsol": 1.65, "RPBE": 1.8}, "with zero-point energies": {"r²SCAN": 1.28, "r²SCAN+rVV10": 1.25, "PBEsol": 1.7, "RPBE": 1.85}}, "from HF, leaving H₂": {"static": {"r²SCAN": 4.07, "r²SCAN+rVV10": 4.03, "PBEsol": 4.45, "RPBE": 4.5}, "with zero-point energies": {"r²SCAN": 4.02, "r²SCAN+rVV10": 3.99, "PBEsol": 4.41, "RPBE": 4.46}}}, "binding energy, eV": {"static": {"r²SCAN": 2.23, "r²SCAN+rVV10": 2.23, "PBEsol": 2.26, "RPBE": 2.21}, "with zero-point energies": {"r²SCAN": 2.24, "r²SCAN+rVV10": 2.24, "PBEsol": 2.28, "RPBE": 2.22}}, "agreement": "r²SCAN, r²SCAN+rVV10, PBEsol and RPBE put the static binding energy from 2.21 to 2.26 eV, a spread of 2% of r²SCAN's value.", "log₁₀ of the vacancies per host atom that would trap half of the guests": {"100 °C": {"r²SCAN": -31.0, "r²SCAN+rVV10": -31.0, "PBEsol": -31.5, "RPBE": -30.8}, "400 °C": {"r²SCAN": -17.6, "r²SCAN+rVV10": -17.6, "PBEsol": -17.9, "RPBE": -17.5}, "800 °C": {"r²SCAN": -11.4, "r²SCAN+rVV10": -11.4, "PBEsol": -11.6, "RPBE": -11.3}}, "in r²SCAN": {"form": "The guest lies 0.81 Å from the nearest site, which is one of B. Site with no atom of its own within 0.7 Å: B (0.8 Å from the guest).", "guest's nearest atoms' distances, Å": {"B": [1.46]}, "guest's Bader charge, e": -0.96, "guest's Bader volume, Å³": 8.1, "quanta of the guest's vibrations, meV": [34, 46, 68], "relaxation volume, Å³": 7.6, "strain energy of the fixed cell, eV": 0.03, "atoms around the guest (x y z from it, Å)": "B -1.19 0.69 -0.49; Nb 0.71 1.57 1.43; Nb -1.00 -1.39 1.43; B 0.64 -2.28 -0.42; B 2.29 0.58 -0.42; B -0.97 2.36 -0.40; B -2.53 -0.34 -0.40; Nb 0.64 1.51 -2.17; Nb -0.99 -1.31 -2.17; Nb 2.22 -1.28 1.29; B 0.62 -0.36 2.90; B -0.93 0.54 2.91; Nb -2.52 1.45 1.29; B -0.93 -3.03 -0.39; B 2.17 2.32 -0.39; Nb 2.17 -1.25 -2.03; B -2.48 -2.14 -0.40; B 0.61 3.22 -0.40"}}, "at the Nb vacancy": {"lone vacancy's formation energy, eV": {"r²SCAN": 1.34, "r²SCAN+rVV10": 1.49, "PBEsol": 1.86, "RPBE": 1.35}, "solution energy, with the making of the vacancy, eV": {"from F₂ gas": {"static": {"r²SCAN": 1.26, "r²SCAN+rVV10": 1.25, "PBEsol": 1.79, "RPBE": 1.78}, "with zero-point energies": {"r²SCAN": 1.32, "r²SCAN+rVV10": 1.31, "PBEsol": 1.85, "RPBE": 1.84}}, "from HF, leaving H₂": {"static": {"r²SCAN": 4.08, "r²SCAN+rVV10": 4.07, "PBEsol": 4.59, "RPBE": 4.47}, "with zero-point energies": {"r²SCAN": 4.06, "r²SCAN+rVV10": 4.05, "PBEsol": 4.57, "RPBE": 4.46}}}, "binding energy, eV": {"static": {"r²SCAN": 3.37, "r²SCAN+rVV10": 3.46, "PBEsol": 3.61, "RPBE": 3.37}, "with zero-point energies": {"r²SCAN": 3.37, "r²SCAN+rVV10": 3.45, "PBEsol": 3.61, "RPBE": 3.36}}, "agreement": "r²SCAN, r²SCAN+rVV10, PBEsol and RPBE put the static binding energy from 3.37 to 3.61 eV, a spread of 7% of r²SCAN's value.", "log₁₀ of the vacancies per host atom that would trap half of the guests": {"100 °C": {"r²SCAN": -46.4, "r²SCAN+rVV10": -47.6, "PBEsol": -49.7, "RPBE": -46.4}, "400 °C": {"r²SCAN": -26.2, "r²SCAN+rVV10": -26.8, "PBEsol": -28.0, "RPBE": -26.1}, "800 °C": {"r²SCAN": -16.8, "r²SCAN+rVV10": -17.1, "PBEsol": -17.9, "RPBE": -16.7}}, "in r²SCAN": {"form": "The guest is on a site of Nb, 0.04 Å from its centre. Site with no atom of its own within 0.7 Å: B (2.4 Å from the guest). An atom of B (1.4 Å from the guest) lies off the sites, or shares one.", "guest's nearest atoms' distances, Å": {"B": [1.37]}, "guest's Bader charge, e": -0.94, "guest's Bader volume, Å³": 8.3, "quanta of the guest's vibrations, meV": [48, 50, 87], "relaxation volume, Å³": 0.1, "strain energy of the fixed cell, eV": 0.0, "atoms around the guest (x y z from it, Å)": "B -0.90 0.52 -0.90; B -1.54 -0.93 -1.65; B 1.57 -0.90 -1.64; B 0.03 1.80 -1.65; B 0.02 -1.83 -1.65; B 1.60 0.90 -1.65; B 0.00 -1.78 1.69; B 1.55 0.89 1.69; B 1.55 -0.90 1.70; B -1.55 -0.90 1.71; B 0.00 1.79 1.71; B -1.55 0.90 1.71; Nb -1.55 2.66 -0.01; Nb -3.08 0.01 -0.01; Nb 1.56 -2.69 0.04; Nb 3.11 0.00 0.04; Nb -1.55 -2.72 0.04; Nb 1.58 2.70 0.04; Nb 0.01 0.00 -3.29; Nb 0.00 0.00 3.38"}}}, "notes_on_the_results": {"doubts": ["In r²SCAN, vacancies of all its elements, in the crystal's own proportions, cost only -0.20 eV each. So the real crystal is probably full of them, and the ideal one may describe it poorly."]}, "run_times": ["a perfect crystal, relaxed in r²SCAN in VASP, 4 runs (1 to 12 atoms): 56 to 417 s each on 32 vCPUs (AMD EPYC, Intel Xeon).", "a perfect crystal, relaxed in PBEsol in VASP, 3 runs (1 to 12 atoms): 43 to 209 s each on 32 vCPUs (AMD EPYC, Intel Xeon).", "a perfect crystal, relaxed in RPBE in VASP, 3 runs (1 to 12 atoms): 41 to 324 s each on 32 vCPUs (AMD EPYC).", "a perfect crystal, relaxed in r²SCAN+rVV10 in VASP, 3 runs (1 to 12 atoms): 102 to 400 s each on 32 vCPUs (AMD EPYC, Intel Xeon).", "a reference gas, relaxed in r²SCAN in VASP, with its vibrations, 3 runs (2 atoms): 197 to 355 s each on 16 vCPUs (AMD EPYC, Intel Xeon).", "a reference gas, relaxed in PBEsol in VASP, with its vibrations, 3 runs (2 atoms): 142 to 195 s each on 16 vCPUs (AMD EPYC, Intel Xeon).", "a reference gas, relaxed in RPBE in VASP, with its vibrations, 3 runs (2 atoms): 90 to 153 s each on 16 vCPUs (AMD EPYC).", "a reference gas, relaxed in r²SCAN+rVV10 in VASP, with its vibrations, 3 runs (2 atoms): 550 to 829 s each on 16 vCPUs (AMD EPYC).", "single points in r²SCAN and r²SCAN+rVV10 in VASP, with Bader charges by critic2, and r²SCAN's levels on the fine mesh, 8 runs (191 to 193 atoms): 3,785 to 10,019 s each on 32 vCPUs (AMD EPYC, Intel Xeon).", "a PBEsol single point in VASP, on the coarse mesh, 8 runs (191 to 193 atoms): 1,010 to 1,675 s each on 16 vCPUs (AMD EPYC, Intel Xeon).", "a RPBE single point in VASP, on the coarse mesh, 8 runs (191 to 193 atoms): 1,166 to 2,056 s each on 16 vCPUs (AMD EPYC, Intel Xeon).", "a search for forms and paths with the learned potential PET-OMat-S 1.0, which only proposes structures (193 atoms): 823 s on 8 vCPUs (AMD EPYC).", "a search for forms and paths with the learned potential PET-MAD-S 1.6, which only proposes structures (193 atoms): 2,610 s on 8 vCPUs (AMD EPYC).", "the choice of the next runs, with any further paths from the learned potential PET-OMat-S 1.0, 6 runs: 2 s each on 4 vCPUs (AMD EPYC, Intel Xeon).", "a r²SCAN single point in VASP, to screen a proposed structure, 18 runs (192 to 193 atoms): 1,022 to 3,231 s each on 16 vCPUs (AMD EPYC, Intel Xeon).", "a r²SCAN relaxation in VASP, with the guest's force constants, 5 runs (192 to 193 atoms): 4,418 to 7,855 s each on 32 vCPUs (AMD EPYC, Intel Xeon).", "a r²SCAN search for a saddle in VASP, with the guest's force constants and a descent to its ends, 3 runs (193 atoms): 6,108 to 12,274 s each on 32 vCPUs (AMD EPYC, Intel Xeon).", "PBEsol single points in VASP, with and without spin, 4 runs (192 to 193 atoms): 2,471 to 3,872 s each on 16 vCPUs (AMD EPYC, Intel Xeon).", "a search for single sites' forms with the learned potential PET-MAD-S 1.6, which only proposes structures, 2 runs (191 atoms): 535 to 598 s each on 4 vCPUs (Intel Xeon).", "a search for single sites' forms with the learned potential PET-OMat-S 1.0, which only proposes structures, 2 runs (191 atoms): 394 to 405 s each on 4 vCPUs (Intel Xeon).", "a r²SCAN relaxation in VASP, 2 runs (191 atoms): 2,281 to 2,402 s each on 32 vCPUs (AMD EPYC).", "a search for the guest's forms at a vacancy with the learned potential PET-OMat-S 1.0, which only proposes structures, 4 runs (192 atoms): 198 to 401 s each on 8 vCPUs (AMD EPYC, Intel Xeon).", "a search for the guest's forms at a vacancy with the learned potential PET-MAD-S 1.6, which only proposes structures, 2 runs (192 atoms): 297 to 298 s each on 8 vCPUs (Intel Xeon)."]}